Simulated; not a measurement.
{"material": "amorphous Ge₁₆Se₈₄", "family": "chalcogenide glasses", "design": {"Ge": 16, "As": 0, "Sb": 0, "Si": 0, "Ga": 0, "chalcogens": {"Se": 100}}, "nominal_atomic_percent": {"Ge": 16, "Se": 84.0}, "method": "One small cell of this glass, which a learned potential quenched from the melt. r²SCAN-D3 in the DFT code relaxed the atoms without spin, in a cell whose volume the potential had set, and HSE06 was run on the result. A gap lies between a cell's highest filled and lowest empty levels at Γ. The gap without tail states leaves about four orbitals per hundred atoms out of each band. The formation energy is from the elements' crystals, with no correction. The quench is many orders of magnitude faster than any real melt's, and the glass has no hydrogen or pores, so a deposited film may be denser or lighter. This composition may crystallise or unmix when it is really melted. In tests r²SCAN-D3 lowered the potential's resting cells by 20 to 75 meV/atom, so the potential's structures are approximate.", "check_against_measurements": "None of these values has been checked against measurements.", "atoms_in_the_cell": {"Ge": 13, "Se": 68}, "shows_crystalline_order": false, "formation_energy_ev_per_atom": -0.047, "r2scan_gap_ev": 0.694, "r2scan_gap_without_tail_states_ev": 1.714, "hse06_gap_ev": 1.076, "hse06_gap_without_tail_states_ev": 2.297, "relaxation": {"converged": true, "steps": 30, "energy_change_ev": -3.983, "largest_force_left_ev_per_angstrom": 0.057}, "structure_from_the_learned_potential": {"cubic_cell_side_angstrom": 13.765, "positions_angstrom": {"Ge": [[0.41, 0.911, 5.813], [4.608, 9.922, 6.517], [2.198, 2.162, 3.277], [10.896, 5.094, 0.56], [3.44, 4.558, 0.738], [6.297, 11.297, 10.427], [12.403, 13.308, 9.884], [4.989, 6.387, 3.321], [8.895, 13.466, 2.781], [9.552, 1.854, 0.327], [3.184, 12.704, 4.594], [9.873, 10.729, 11.062], [7.663, 12.338, 13.47]], "Se": [[12.017, 11.661, 11.568], [8.88, 10.324, 13.178], [0.23, 8.817, 2.13], [0.481, 9.166, 9.058], [2.465, 11.658, 2.548], [8.953, 13.028, 5.115], [12.869, 7.937, 7.577], [11.577, 4.218, 7.314], [1.681, 4.092, 4.575], [13.132, 9.237, 5.636], [1.646, 12.719, 6.412], [4.869, 12.389, 8.859], [4.665, 6.432, 5.673], [13.524, 7.539, 4.062], [3.45, 3.68, 9.213], [4.111, 1.1, 4.173], [7.858, 7.561, 1.485], [6.888, 2.577, 9.325], [2.678, 5.196, 12.353], [1.008, 13.632, 9.632], [9.352, 3.939, 12.986], [7.095, 4.419, 5.788], [8.361, 1.952, 2.371], [5.779, 4.342, 0.499], [10.194, 8.579, 10.028], [13.033, 4.02, 0.459], [10.243, 5.13, 2.857], [1.487, 2.9, 6.616], [0.357, 7.701, 10.901], [9.628, 7.432, 3.031], [11.346, 1.623, 10.51], [9.463, 7.193, 11.771], [8.22, 5.498, 7.568], [8.441, 12.001, 9.648], [5.99, 8.956, 10.878], [0.255, 11.02, 2.975], [11.759, 12.541, 7.723], [6.122, 8.437, 2.802], [8.452, 1.509, 7.921], [10.289, 6.042, 6.606], [11.966, 0.92, 6.748], [1.279, 0.722, 11.8], [11.238, 7.237, 13.305], [0.203, 0.9, 3.463], [4.847, 2.012, 8.309], [5.53, 12.222, 12.469], [3.17, 8.272, 5.571], [0.359, 6.052, 0.024], [6.191, 4.398, 2.851], [1.711, 12.571, 13.126], [2.451, 2.4, 0.938], [2.877, 6.309, 2.234], [11.748, 1.22, 0.894], [5.245, 11.618, 5.025], [12.295, 5.039, 9.42], [10.353, 10.291, 2.92], [7.051, 12.23, 1.991], [3.392, 10.614, 8.441], [10.993, 12.814, 1.856], [4.575, 4.229, 11.208], [13.192, 3.093, 10.383], [6.0, 7.783, 8.861], [2.076, 10.901, 11.503], [8.036, 2.198, 5.7], [6.794, 9.22, 7.181], [8.706, 0.423, 12.401], [9.349, 10.669, 4.964], [1.257, 9.01, 12.66]]}}, "structure_relaxed_by_dft": {"cubic_cell_side_angstrom": 13.765, "positions_angstrom": {"Ge": [[0.553, 0.91, 5.514], [4.814, 9.905, 6.303], [2.363, 2.211, 2.912], [10.713, 4.984, 0.474], [3.554, 4.846, 0.428], [6.028, 11.089, 10.355], [12.341, 13.267, 9.621], [4.96, 6.34, 3.392], [9.023, 13.436, 2.622], [9.578, 1.686, 13.735], [3.37, 12.745, 4.509], [9.624, 10.55, 10.831], [7.672, 12.189, 13.382]], "Se": [[11.679, 11.672, 11.267], [8.85, 10.19, 13.033], [13.506, 8.964, 2.654], [0.967, 8.621, 9.942], [2.781, 11.237, 2.753], [9.166, 13.353, 4.983], [12.924, 8.878, 8.159], [12.422, 4.794, 6.758], [1.886, 4.142, 4.207], [12.675, 9.773, 5.944], [1.774, 12.793, 6.272], [4.426, 12.2, 8.994], [4.288, 6.352, 5.685], [13.377, 7.867, 4.771], [3.936, 3.968, 9.142], [4.249, 1.067, 3.795], [8.052, 7.837, 1.861], [7.02, 1.937, 9.313], [2.83, 5.764, 12.116], [0.949, 13.108, 9.545], [9.452, 3.755, 12.64], [7.201, 4.478, 6.668], [8.54, 1.898, 2.083], [5.931, 4.743, 0.437], [10.158, 8.314, 10.033], [12.979, 4.208, 0.199], [9.949, 4.818, 2.733], [1.645, 2.921, 6.216], [13.462, 8.014, 11.695], [9.845, 7.127, 3.225], [11.68, 1.667, 10.376], [9.07, 7.025, 11.622], [8.967, 4.953, 8.16], [8.127, 11.768, 9.448], [5.708, 8.812, 10.799], [0.422, 11.185, 2.902], [11.668, 12.688, 7.398], [6.177, 8.393, 3.142], [7.32, 0.802, 7.361], [10.559, 6.181, 6.978], [12.168, 1.051, 6.544], [1.576, 0.356, 11.561], [10.471, 7.25, 13.542], [0.402, 0.885, 3.142], [4.711, 1.895, 9.841], [5.492, 11.986, 12.48], [3.26, 8.412, 5.24], [0.284, 6.232, 13.726], [6.04, 4.324, 2.75], [0.834, 12.682, 13.207], [2.547, 2.675, 0.6], [2.912, 6.402, 2.101], [11.779, 0.966, 0.466], [5.479, 11.876, 5.193], [13.108, 4.952, 9.06], [10.696, 10.165, 4.104], [7.211, 12.083, 1.921], [3.34, 10.349, 8.094], [11.038, 12.739, 1.514], [4.775, 5.402, 10.798], [13.679, 2.882, 9.826], [5.752, 7.587, 8.702], [2.244, 10.773, 12.804], [7.645, 2.509, 5.607], [6.815, 8.911, 7.119], [8.427, 0.341, 12.202], [8.899, 11.014, 5.228], [0.879, 9.166, 13.615]]}}, "run_times": ["a learned potential's quench at 0.5 K/ps in LAMMPS, 4 melts to a run, 4 runs (400 atoms): 5,649 to 5,684 s each on 4 vCPUs (AMD EPYC).", "a learned potential's quench of 6 small cells in LAMMPS (81 atoms): 181 s on 4 vCPUs (AMD EPYC).", "r²SCAN-D3 relaxation, 6 runs (81 atoms): 292 to 906 s each on 16 vCPUs (AMD EPYC, Intel Xeon).", "r²SCAN-D3 single point, 6 runs (81 atoms): 13 to 22 s each on 16 vCPUs (AMD EPYC, Intel Xeon).", "HSE06 single point, 6 runs (81 atoms): 37 to 71 s each on 16 vCPUs (AMD EPYC, Intel Xeon)."]}